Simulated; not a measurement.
{"material": "C2/m TaSb₂(20-1) on Ia-3 Gd₂O₃(110)", "family": "metals on semiconductors and insulators", "design": {"substrate": "Gd2O3", "film": "TaSb2", "fit": 1}, "method": "One abrupt interface between two stoichiometric slabs in vacuum, at 0 K, with the film strained to the substrate. Indices are on the axes of each space group's standard setting. Each crystal was relaxed beforehand in r²SCAN+rVV10 in VASP. The learned potential PET-MAD ranked its faces and endings, and with D3 chose the arrangement, and but for magnetic metals and some other magnets set the film's thinning and inner displacements and each slab's far face, which DFT holds as they are. r²SCAN+rVV10 in our DFT code (PAW, 480 eV, dipole correction) relaxed up to 6 Å on each side of the interface, and the same atoms of each slab alone, for up to three pairs of endings. The values are those of the pair with the highest work of separation less the cost of its two cuts, which is the potential's less what the bare slabs gain in DFT. Band edges are those of the unstrained bulk crystals in HSE06, plus any spin–orbit shift from r²SCAN in VASP, lined up by the atoms' potentials in each slab's middle, and followed to the interface along any field there.", "check_against_measurements": {"summary": "The barriers were compared with published measurements on 249 pairs, whatever face was measured and with a pair's two barriers related by its measured gap, and were 0.45 eV off for electrons and 0.53 for holes (root mean square), with the largest misses on wide gaps. Their differences between two substrates under one metal beat predicting none, though for electrons only narrowly without the gaps of over 5 eV, but those between two metals on one substrate didn't: they were 0.44 eV off against 0.38, though 70% of those measured at 0.2 eV or more had the right sign. The works were compared with those of 62 pairs, mostly from liquid drops on ceramics or glass and then raised by 28% (the median by which the solid metals' calculated surface energies exceed their liquids' measured surface tensions), and were 0.76 J/m² too high on average, most of all on nitrides, SiC and diamond, and their differences were worse than predicting none (1.04 against 0.54 J/m²). The dipole is unchecked. Where two metals' barriers were calculated to differ by 0.65 eV or more, the measured difference was typically a third of that, so a ranking of metals is the calculation's, and may not hold in real contacts. The 25 electron barriers that were calculated at 0.6 eV or less, with 1.5 eV or more for holes, were 0.5 eV too low on average. About a fifth of the library was added after this comparison: most of its magnets, ordered alloys and semimetals, every crystal of over 24 atoms, and those with Pr, Nd or a noble gas. Eleven electron barriers with those metals, seven of them Cr's, were then 0.77 eV off, or 0.43 without Cr on BN, which was 2.2 eV too low. Three more were stopped unfinished.", "properties": {"electron barrier": {"bar": "missed, with an error in a change of substrate of 0.63 eV, against a bar of 0.40 and 1.31 for predicting no change", "least_change_taken_as_resolved": "0.65 eV"}, "hole barrier": {"bar": "missed, with an error in a change of substrate of 0.80 eV, against a bar of 0.40 and 1.71 for predicting no change", "least_change_taken_as_resolved": "0.8 eV"}}, "failed": {"a barrier's change between two metals on one substrate": "an error of 0.44 eV, against a bar of 0.40 and 0.38 for predicting no change", "work of separation": "an error in a change of 1.04 J/m², against a bar of 0.45 and 0.54 for predicting no change"}}, "known_limit": "Against measurements of liquid metals on crystals with a gap, this method's works of separation did worse than predicting no change. They are those of ideal, clean faces, and can be many times the measured ones, above all on diamond, SiC and nitrides. Where our DFT code holds a lanthanide's 4f shell in the core, it uses pslibrary's PAW files with an added f projector. That projector was set by agreement with VASP, so a repeat in VASP isn't wholly independent.", "warnings": ["The 4f electrons of Gd are held in the core, as for a trivalent atom, by pslibrary's PAW files with an added f projector that was set by agreement with VASP.", "Only those faces of Gd₂O₃ that have small cells were tried, so it may have one of lower energy.", "Nothing tests how far the two crystals would react in time, or whether this interface could be grown. Other faces, endings or oxygen contents can give very different values."], "caution": "Some of these results are doubtful; see the notes after them.", "substrate": {"formula": "Gd2O3", "space_group": "Ia-3", "lattice_lengths_A": [10.717, 10.717, 10.717], "face": "(110)", "cells_in_the_ending": 1, "outer_planes_before_relaxing": "GdO₃, Gd₃O₂ at 0.4 Å, O at 0.6 Å, Gd₃O₃ at 2.1 Å", "on_the_relaxed_bare_face": "each element's outermost atom lies at a depth of 0.0 Å for O and 0.2 Å for Gd", "hse06_gap_eV": 5.39, "r2scan_rvv10_gap_without_spin_orbit_coupling_eV": 4.34, "spin_orbit_coupling_included": true, "bare_ionisation_energy_eV": 5.9, "bare_electron_affinity_eV": 0.5}, "film": {"formula": "TaSb2", "space_group": "C2/m", "lattice_lengths_A": [10.245, 3.672, 8.328], "face": "(20-1)", "cells_in_the_ending": 1, "outer_planes_before_relaxing": "Sb, Sb at 0.3 Å, Ta at 1.0 Å, Ta at 2.1 Å", "on_the_relaxed_bare_face": "each element's outermost atom lies at a depth of 0.0 Å for Sb and 1.1 Å for Ta", "note": "The lattice lengths are the unstrained crystal's, and the bare levels the strained film's.", "bare_work_function_eV": 4.88}, "fit": "3 cells of TaSb₂(20-1) on 1 of Gd₂O₃(110), with [132] along [1-1-1], in 81.2 Å² and 154 atoms; the film is strained by +4.8% and −2.7% in the plane and −0.3% along its normal", "values": {"electron_barrier_eV": 2.42, "hole_barrier_eV": 2.97, "work_of_separation_J_per_m2": 0.75, "shortest_distance_across_A": 2.08, "interface_dipole_eV": 1.95}, "standard_errors": {}, "definitions": {"electron_barrier_eV": "The substrate's conduction edge less the Fermi level.", "hole_barrier_eV": "The Fermi level less the substrate's valence edge.", "work_of_separation_J_per_m2": "The energy to part the interface into two relaxed slabs, with the film still strained.", "shortest_distance_across_A": "The shortest distance between an atom of the substrate and one of the film.", "interface_dipole_eV": "How far joining raises the film's levels against the substrate's, from where a common vacuum level puts them."}, "search": ["the learned potential PET-MAD, with D3's dispersion, relaxed 64 placings of 2 pairs of endings, and has a work of separation of 0.88 J/m² for this one", "Gd₂O₃ ends, before relaxing and in one cell of its face, in GdO₃, Gd₃O₂ at 0.4 Å, O at 0.6 Å, Gd₃O₃ at 2.1 Å", "TaSb₂ ends, before relaxing and in one cell of its face, in Sb, Sb at 0.3 Å, Ta at 1.0 Å, Ta at 2.1 Å", "the potential has no spin, and was given Y in place of Gd"], "other_endings": ["in the same DFT with Gd₂O₃ ending in Gd₃O₃, GdO₃ at 0.4 Å, GdO₃ at 1.9 Å, Gd₃O₂ at 2.2 Å, which ranks 0.04 J/m² behind: electron barrier 2.48 eV, hole barrier 2.91 eV, dipole +2.10 eV and work of separation 0.70 J/m², with a bare ionisation energy of 5.69 eV for Gd₂O₃ and Sb–O nearest across (its joined cell's furthest atom, of O, moved 0.47 Å)"], "bonding": "shortest distance across 2.08 Å (Sb–O, the film's atom first); contacts within 1.17 times their covalent radii and 0.7 Å of both atoms' shortest: Sb–O 2.5 per nm² at 2.08–2.17 Å, Sb–Gd 7.4 per nm² at 3.19–3.62 Å, Ta–Gd 2.5 per nm² at 3.60–3.85 Å", "structure": {"cell_A": [[9.281, 0.0, 0.0], [-3.094, 8.75, 0.0], [0.0, 0.0, 46.08]], "symbols": "Gd O O O Gd Gd O O O Gd O Gd O O Gd Gd O O Gd O Gd O O O Gd Gd O O O Gd O Gd O O Gd Gd O O Gd O Gd O O O Gd Gd O O O Gd O Gd O O Gd Gd O O Gd O Gd O O O Gd Gd O O O Gd O Gd O O Gd Gd O O Gd O Gd O O O Gd Gd O O O Gd O Gd O O Gd Gd O O Gd O Sb Sb Ta Ta Sb Sb Sb Sb Ta Ta Sb Sb Sb Sb Ta Ta Sb Sb Sb Sb Ta Ta Sb Sb Sb Sb Ta Ta Sb Sb Sb Sb Ta Ta Sb Sb Sb Sb Ta Ta Sb Sb Sb Sb Ta Ta Sb Sb Sb Sb Ta Ta Sb Sb", "substrate_atoms": 100, "positions_from_the_learned_potential_A": [[1.77, 5.19, 6.91], [5.5, 8.12, 6.88], [5.23, 0.87, 6.84], [3.97, 5.2, 6.96], [4.45, 2.97, 7.11], [-1.78, 7.34, 7.11], [6.57, 3.3, 7.25], [2.1, 3.13, 7.19], [-0.42, 5.6, 7.07], [7.39, 1.2, 7.26], [-0.76, 8.65, 8.44], [4.45, 6.7, 8.46], [2.08, 6.52, 8.58], [-0.49, 2.3, 8.73], [-1.51, 4.33, 8.7], [1.52, 8.74, 8.76], [6.69, 6.4, 8.87], [4.06, 2.18, 9.11], [1.71, 2.02, 9.04], [6.86, 0.11, 9.11], [-1.33, 7.49, 10.46], [6.68, 3.29, 10.51], [4.11, 5.67, 10.48], [-0.48, 5.33, 10.59], [1.74, 5.74, 10.68], [7.92, 1.39, 10.67], [2.07, 3.52, 10.74], [0.83, 7.92, 10.83], [0.86, 0.79, 10.84], [4.46, 3.44, 10.9], [3.95, 8.74, 12.19], [7.54, 4.51, 12.27], [-2.35, 6.8, 12.29], [3.83, 1.87, 12.42], [4.64, 6.56, 12.51], [1.55, 2.19, 12.51], [-0.74, 2.5, 12.6], [2.35, 6.32, 12.74], [1.74, 8.61, 12.75], [5.33, 4.38, 12.83], [7.93, 0.96, 14.17], [2.24, 3.55, 14.24], [-0.86, 5.19, 14.25], [1.01, 0.88, 14.33], [-1.74, 7.38, 14.4], [4.45, 3.01, 14.4], [0.49, 7.81, 14.48], [5.18, 7.49, 14.56], [5.7, 1.11, 14.57], [1.35, 5.61, 14.64], [5.45, 4.3, 15.98], [1.35, 2.32, 16.06], [8.27, 2.14, 16.07], [2.6, 6.7, 16.2], [4.64, 0.0, 16.3], [-1.55, 4.38, 16.3], [3.58, 2.05, 16.39], [-2.08, 6.61, 16.52], [4.83, 6.43, 16.54], [0.74, 4.45, 16.62], [4.83, 3.14, 17.96], [0.49, 7.64, 18.03], [1.01, 1.26, 18.04], [5.7, 0.94, 18.12], [7.93, 1.37, 18.19], [1.74, 5.74, 18.19], [5.18, 7.87, 18.27], [7.04, 3.56, 18.35], [3.95, 5.2, 18.36], [-1.74, 7.79, 18.43], [0.84, 4.38, 19.73], [4.42, 0.13, 19.83], [3.81, 2.41, 19.81], [6.93, 6.24, 20.01], [1.55, 2.18, 20.02], [4.65, 6.56, 20.02], [2.38, 6.91, 20.08], [8.55, 1.96, 20.26], [-1.34, 4.24, 20.26], [-0.9, 8.73, 20.37], [1.75, 5.38, 21.64], [5.32, 7.9, 21.83], [5.29, 0.91, 21.82], [4.08, 5.26, 21.81], [4.45, 3.07, 21.9], [-1.74, 7.36, 22.0], [6.68, 3.44, 21.99], [2.14, 3.15, 22.01], [-0.5, 5.45, 22.15], [7.54, 1.22, 22.12], [2.41, 0.06, 23.27], [4.33, 6.75, 23.48], [2.14, 6.89, 23.11], [-0.39, 2.34, 23.37], [-1.48, 4.25, 23.68], [4.59, 0.06, 23.76], [6.48, 6.1, 23.94], [4.04, 2.41, 24.05], [1.7, 2.03, 23.78], [6.99, 0.17, 24.13], [2.82, 6.33, 39.24], [6.19, 3.93, 39.01], [3.42, 3.7, 38.11], [8.17, 2.54, 37.1], [5.38, 2.32, 36.55], [3.71, 5.69, 36.11], [1.11, 5.35, 34.18], [4.61, 2.86, 33.86], [3.88, 5.56, 33.22], [6.56, 1.5, 32.08], [5.83, 4.2, 31.45], [2.11, 4.62, 31.12], [6.74, 1.37, 29.2], [5.07, 4.72, 28.73], [2.28, 4.53, 28.23], [7.03, 3.35, 27.15], [4.34, 2.99, 26.13], [2.49, 6.51, 26.15], [0.76, 3.41, 39.24], [4.13, 1.02, 39.01], [1.36, 0.79, 38.11], [3.02, 8.37, 37.1], [0.22, 8.16, 36.55], [1.64, 2.77, 36.11], [8.33, 2.43, 34.18], [-0.55, 8.69, 33.86], [1.82, 2.64, 33.22], [1.4, 7.33, 32.08], [3.77, 1.28, 31.45], [0.05, 1.71, 31.12], [1.58, 7.18, 29.25], [3.0, 1.85, 28.78], [0.21, 1.6, 28.18], [4.91, 0.4, 27.3], [2.22, 0.12, 26.39], [0.51, 3.68, 26.14], [7.98, 0.49, 39.24], [-1.03, 6.85, 39.01], [5.48, 6.62, 38.11], [0.96, 5.45, 37.1], [-1.84, 5.24, 36.55], [5.77, 8.61, 36.11], [3.17, 8.26, 34.18], [6.67, 5.77, 33.86], [5.95, 8.47, 33.22], [-0.66, 4.41, 32.08], [-1.39, 7.12, 31.45], [4.17, 7.54, 31.12], [-0.49, 4.27, 29.21], [-2.18, 7.63, 28.78], [4.33, 7.44, 28.16], [-0.18, 6.27, 27.24], [6.42, 6.03, 26.19], [7.43, 0.76, 26.08]], "relaxed_positions_A": [[1.77, 5.19, 6.91], [5.5, 8.12, 6.88], [5.23, 0.87, 6.84], [3.97, 5.2, 6.96], [4.45, 2.97, 7.11], [-1.78, 7.34, 7.11], [6.57, 3.3, 7.25], [2.1, 3.13, 7.19], [-0.42, 5.6, 7.07], [7.39, 1.2, 7.26], [-0.76, 8.65, 8.44], [4.45, 6.7, 8.46], [2.08, 6.52, 8.58], [-0.49, 2.3, 8.73], [-1.51, 4.33, 8.7], [1.52, 8.74, 8.76], [6.69, 6.4, 8.87], [4.06, 2.18, 9.11], [1.71, 2.02, 9.04], [6.86, 0.11, 9.11], [-1.33, 7.49, 10.46], [6.68, 3.29, 10.51], [4.11, 5.67, 10.48], [-0.48, 5.33, 10.59], [1.74, 5.74, 10.68], [7.92, 1.39, 10.67], [2.07, 3.52, 10.74], [0.83, 7.92, 10.83], [0.86, 0.79, 10.84], [4.46, 3.44, 10.9], [3.95, 8.74, 12.19], [7.54, 4.51, 12.27], [-2.35, 6.8, 12.29], [3.83, 1.87, 12.42], [4.64, 6.56, 12.51], [1.55, 2.19, 12.51], [-0.74, 2.5, 12.6], [2.35, 6.32, 12.74], [1.74, 8.61, 12.75], [5.33, 4.38, 12.83], [7.93, 0.96, 14.17], [2.24, 3.55, 14.24], [-0.86, 5.19, 14.25], [1.01, 0.88, 14.33], [-1.74, 7.38, 14.4], [4.45, 3.01, 14.4], [0.49, 7.81, 14.48], [5.18, 7.49, 14.56], [5.7, 1.11, 14.57], [1.35, 5.61, 14.64], [5.45, 4.3, 15.98], [1.35, 2.32, 16.06], [8.27, 2.14, 16.07], [2.6, 6.7, 16.2], [4.64, 0.0, 16.3], [-1.55, 4.38, 16.3], [3.58, 2.05, 16.39], [-2.08, 6.61, 16.52], [4.83, 6.43, 16.54], [0.74, 4.45, 16.62], [4.83, 3.14, 17.96], [0.49, 7.64, 18.03], [1.01, 1.26, 18.04], [5.7, 0.94, 18.12], [7.93, 1.37, 18.19], [1.74, 5.74, 18.19], [5.18, 7.87, 18.27], [7.04, 3.56, 18.35], [3.95, 5.2, 18.36], [-1.74, 7.79, 18.43], [0.85, 4.37, 19.76], [4.43, 0.14, 19.88], [3.84, 2.43, 19.88], [6.94, 6.26, 20.03], [1.55, 2.17, 20.09], [4.65, 6.56, 20.08], [2.38, 6.9, 20.12], [8.53, 1.94, 20.3], [-1.34, 4.24, 20.31], [-0.87, 8.74, 20.4], [1.76, 5.38, 21.7], [5.29, 7.9, 21.88], [5.29, 0.88, 21.93], [4.1, 5.26, 21.88], [4.46, 3.06, 22.0], [-1.74, 7.36, 22.08], [6.7, 3.44, 22.07], [2.15, 3.14, 22.12], [-0.47, 5.44, 22.19], [7.56, 1.22, 22.21], [2.43, 0.1, 23.36], [4.41, 6.72, 23.6], [2.16, 6.87, 23.24], [-0.37, 2.35, 23.46], [-1.49, 4.32, 23.78], [4.61, 0.05, 23.9], [6.55, 6.16, 23.82], [4.08, 2.49, 24.22], [1.71, 2.07, 23.96], [7.06, 0.15, 24.33], [2.7, 6.26, 39.5], [6.07, 3.87, 39.28], [3.3, 3.63, 38.37], [8.05, 2.47, 37.37], [5.26, 2.25, 36.82], [3.58, 5.62, 36.37], [0.99, 5.28, 34.44], [4.49, 2.79, 34.12], [3.76, 5.49, 33.48], [6.43, 1.43, 32.35], [5.71, 4.13, 31.71], [1.99, 4.56, 31.39], [6.63, 1.3, 29.42], [4.94, 4.66, 28.96], [2.15, 4.45, 28.43], [6.92, 3.3, 27.38], [4.24, 2.93, 26.34], [2.35, 6.47, 26.36], [0.64, 3.34, 39.5], [4.01, 0.95, 39.28], [1.24, 0.72, 38.37], [2.9, 8.3, 37.37], [0.1, 8.09, 36.82], [1.52, 2.71, 36.37], [8.21, 2.36, 34.44], [-0.67, 8.62, 34.12], [1.7, 2.57, 33.48], [1.28, 7.26, 32.35], [3.65, 1.21, 31.71], [-0.08, 1.64, 31.39], [1.49, 7.1, 29.49], [2.85, 1.76, 28.99], [0.07, 1.54, 28.37], [4.8, 0.32, 27.49], [2.14, 0.01, 26.54], [0.34, 3.62, 26.38], [7.85, 0.42, 39.5], [-1.15, 6.78, 39.28], [5.36, 6.55, 38.37], [0.83, 5.38, 37.37], [-1.96, 5.17, 36.82], [5.65, 8.54, 36.37], [3.05, 8.2, 34.44], [6.55, 5.71, 34.12], [5.83, 8.4, 33.48], [-0.78, 4.34, 32.35], [-1.51, 7.05, 31.71], [4.05, 7.47, 31.39], [-0.59, 4.18, 29.46], [-2.3, 7.59, 29.01], [4.2, 7.38, 28.39], [-0.29, 6.19, 27.49], [6.31, 5.93, 26.51], [7.31, 0.72, 26.31]], "largest_force_eV_per_A": 0.061}, "notes_on_the_results": {"warnings": ["TaSb₂ has few states at its Fermi level, which its faces, strain or doping can therefore move, and it's calculated without spin–orbit coupling."]}, "run_times": ["structure search with the learned potential PET-MAD and D3 (154 atoms): 448 s on 16 vCPUs (AMD EPYC).", "r²SCAN+rVV10 potentials and edges of a bulk crystal in our DFT code (40 atoms): 15 s on 16 vCPUs (AMD EPYC).", "HSE06 band edges of a bulk crystal in our DFT code (40 atoms): 206 s on 60 vCPUs (AMD EPYC).", "r²SCAN+rVV10 relaxation of a slab in our DFT code, 6 runs (100 to 154 atoms): 282 to 4,114 s each on 16 vCPUs (AMD EPYC, Intel Xeon).", "r²SCAN+rVV10 single point of a slab in our DFT code, 2 runs (154 atoms): 2,431 to 2,699 s each on 60 vCPUs (Intel Xeon).", "r²SCAN+rVV10 single point of a slab in our DFT code, 2 runs (100 atoms): 948 to 1,302 s each on 16 vCPUs (Intel Xeon).", "r²SCAN+rVV10 relaxation of a slab in our DFT code (54 atoms): 68 s on 16 vCPUs (Intel Xeon).", "r²SCAN+rVV10 single point of a slab in our DFT code (54 atoms): 114 s on 16 vCPUs (Intel Xeon)."]}